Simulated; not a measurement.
{"material": "Fd-3m TiW(100) [bcc (100)] on I4/mmm Sr₄As₂O(001)", "family": "metals on semiconductors and insulators", "design": {"substrate": "Sr4As2O", "film": "TiW", "fit": 1}, "method": "One abrupt interface between two stoichiometric slabs in vacuum, at 0 K, with the film strained to the substrate. Indices are on the axes of each space group's standard setting. Each crystal was relaxed beforehand in r²SCAN+rVV10 in VASP. The learned potential PET-MAD ranked its faces and endings, and with D3 chose the arrangement, and but for magnetic metals and some other magnets set the film's thinning and inner displacements and each slab's far face, which DFT holds as they are. r²SCAN+rVV10 in our DFT code (PAW, 480 eV, dipole correction) relaxed up to 6 Å on each side of the interface, and the same atoms of each slab alone, for up to three pairs of endings. The values are those of the pair with the highest work of separation less the cost of its two cuts, which is the potential's less what the bare slabs gain in DFT. Band edges are those of the unstrained bulk crystals in HSE06, plus any spin–orbit shift from r²SCAN in VASP, lined up by the atoms' potentials in each slab's middle, and followed to the interface along any field there.", "check_against_measurements": {"summary": "The barriers were compared with published measurements on 249 pairs, whatever face was measured and with a pair's two barriers related by its measured gap, and were 0.45 eV off for electrons and 0.53 for holes (root mean square), with the largest misses on wide gaps. Their differences between two substrates under one metal beat predicting none, though for electrons only narrowly without the gaps of over 5 eV, but those between two metals on one substrate didn't: they were 0.44 eV off against 0.38, though 70% of those measured at 0.2 eV or more had the right sign. The works were compared with those of 62 pairs, mostly from liquid drops on ceramics or glass and then raised by 28% (the median by which the solid metals' calculated surface energies exceed their liquids' measured surface tensions), and were 0.76 J/m² too high on average, most of all on nitrides, SiC and diamond, and their differences were worse than predicting none (1.04 against 0.54 J/m²). The dipole is unchecked. Where two metals' barriers were calculated to differ by 0.65 eV or more, the measured difference was typically a third of that, so a ranking of metals is the calculation's, and may not hold in real contacts. The 25 electron barriers that were calculated at 0.6 eV or less, with 1.5 eV or more for holes, were 0.5 eV too low on average. About a fifth of the library was added after this comparison: most of its magnets, ordered alloys and semimetals, every crystal of over 24 atoms, and those with Pr, Nd or a noble gas. Eleven electron barriers with those metals, seven of them Cr's, were then 0.77 eV off, or 0.43 without Cr on BN, which was 2.2 eV too low. Three more were stopped unfinished.", "properties": {"electron barrier": {"bar": "missed, with an error in a change of substrate of 0.63 eV, against a bar of 0.40 and 1.31 for predicting no change", "least_change_taken_as_resolved": "0.65 eV"}, "hole barrier": {"bar": "missed, with an error in a change of substrate of 0.80 eV, against a bar of 0.40 and 1.71 for predicting no change", "least_change_taken_as_resolved": "0.8 eV"}}, "failed": {"a barrier's change between two metals on one substrate": "an error of 0.44 eV, against a bar of 0.40 and 0.38 for predicting no change", "work of separation": "an error in a change of 1.04 J/m², against a bar of 0.45 and 0.54 for predicting no change"}}, "known_limit": "Against measurements of liquid metals on crystals with a gap, this method's works of separation did worse than predicting no change. They are those of ideal, clean faces, and can be many times the measured ones, above all on diamond, SiC and nitrides. Our DFT code often warns that a k-mesh, which is shifted off Γ, lacks the crystal's symmetry. For 107 bulk crystals with that warning, the HSE06 gaps were within 0.1 eV of VASP's. Its effect on the slabs is untested.", "warnings": ["TiW is a small ordered cell, which stands for a crystal whose mixed atoms are usually disordered.", "Nothing tests how far the two crystals would react in time, or whether this interface could be grown. Other faces, endings or oxygen contents can give very different values."], "caution": "Some of these results are doubtful; see the notes after them.", "substrate": {"formula": "Sr4As2O", "space_group": "I4/mmm", "lattice_lengths_A": [4.839, 4.839, 16.302], "face": "(001)", "cells_in_the_ending": 1, "outer_planes_before_relaxing": "Sr, As at 0.6 Å, Sr₂O at 2.8 Å", "on_the_relaxed_bare_face": "each element's outermost atom lies at a depth of 0.0 Å for Sr, 0.5 Å for As and 2.6 Å for O", "hse06_gap_eV": 1.75, "r2scan_rvv10_gap_without_spin_orbit_coupling_eV": 1.52, "spin_orbit_coupling_included": true, "bare_ionisation_energy_eV": 3.72, "bare_electron_affinity_eV": 1.97}, "film": {"formula": "TiW", "space_group": "Fd-3m", "lattice_lengths_A": [6.341, 6.341, 6.341], "face": "(100)", "cells_in_the_ending": 1, "outer_planes_before_relaxing": "TiW, TiW at 1.6 Å", "on_the_relaxed_bare_face": "each element's outermost atom lies at a depth of 0.0 Å for Ti and 0.2 Å for W", "note": "The lattice lengths are the unstrained crystal's, and the bare levels the strained film's.", "bare_work_function_eV": 4.1}, "fit": "5 cells of TiW(100) on 4 of Sr₄As₂O(001), with [031] along [010], in 93.7 Å² and 164 atoms; the film is strained by −3.5% and −3.5% in the plane and +4.1% along its normal", "values": {"electron_barrier_eV": -0.03, "hole_barrier_eV": 1.78, "work_of_separation_J_per_m2": 1.16, "shortest_distance_across_A": 2.74, "interface_dipole_eV": 2.15}, "standard_errors": {"electron_barrier_eV": 0.2, "hole_barrier_eV": 0.2, "interface_dipole_eV": 0.2}, "definitions": {"electron_barrier_eV": "The substrate's conduction edge less the Fermi level.", "hole_barrier_eV": "The Fermi level less the substrate's valence edge.", "work_of_separation_J_per_m2": "The energy to part the interface into two relaxed slabs, with the film still strained.", "shortest_distance_across_A": "The shortest distance between an atom of the substrate and one of the film.", "interface_dipole_eV": "How far joining raises the film's levels against the substrate's, from where a common vacuum level puts them.", "standard_errors": "Rough allowances for tied endings, a field in a slab, charge in r²SCAN's bands or a semimetal's gap on the k-mesh. They aren't statistical, and leave out the method's own error."}, "search": ["the learned potential PET-MAD, with D3's dispersion, relaxed 32 placings, and has a work of separation of 1.28 J/m² for this one", "Sr₄As₂O ends, before relaxing and in one cell of its face, in Sr, As at 0.6 Å, Sr₂O at 2.8 Å", "TiW ends, before relaxing and in one cell of its face, in TiW, TiW at 1.6 Å", "TiW's indices are on its ordered cell's axes, and its (100) is the (100) face of its parent bcc"], "other_endings": [], "bonding": "shortest distance across 2.74 Å (Ti–As, the film's atom first); contacts within 1.17 times their covalent radii and 0.7 Å of both atoms' shortest: Ti–As 4.3 per nm² at 2.74–3.08 Å, W–As 3.2 per nm² at 2.84–3.13 Å, Ti–Sr 8.5 per nm² at 2.86–3.71 Å, W–Sr 6.4 per nm² at 2.91–3.57 Å", "structure": {"cell_A": [[9.678, 0.0, 0.0], [0.0, 9.678, 0.0], [0.0, 0.0, 50.4]], "symbols": "Sr As Sr Sr O As Sr Sr As Sr Sr O As Sr Sr As Sr Sr O As Sr Sr As Sr Sr O As Sr Sr As Sr Sr O As Sr Sr As Sr Sr O As Sr Sr As Sr Sr O As Sr Sr As Sr Sr O As Sr Sr As Sr Sr O As Sr Sr As Sr Sr O As Sr Sr As Sr Sr O As Sr Sr As Sr Sr O As Sr Ti W Ti W Ti W Ti W Ti W Ti W Ti W Ti W Ti W Ti W Ti W Ti W Ti W Ti W Ti W Ti W Ti W Ti W Ti W Ti W Ti W Ti W Ti W Ti W Ti W Ti W Ti W Ti W Ti W Ti W Ti W Ti W Ti W Ti W Ti W Ti W Ti W Ti W Ti W Ti W", "substrate_atoms": 84, "positions_from_the_learned_potential_A": [[0.0, 0.01, 7.41], [2.42, 2.41, 7.94], [2.42, 9.68, 10.14], [9.68, 2.42, 10.14], [9.68, 9.68, 10.01], [2.42, 2.42, 12.4], [4.84, 4.84, 13.01], [2.42, 2.42, 15.51], [0.0, 0.0, 16.12], [0.0, 2.42, 18.33], [2.42, 0.0, 18.33], [2.42, 2.42, 18.33], [0.0, 0.0, 20.55], [2.42, 2.42, 21.16], [0.0, 0.0, 23.66], [2.42, 2.42, 24.27], [2.41, 0.1, 26.36], [9.58, 2.39, 26.36], [0.01, 9.64, 26.45], [2.45, 2.46, 28.65], [4.89, 4.93, 29.1], [0.0, 4.85, 7.41], [2.42, 7.25, 7.94], [2.42, 4.84, 10.14], [9.68, 7.26, 10.14], [9.68, 4.84, 10.01], [2.42, 7.26, 12.4], [4.84, 9.68, 13.01], [2.42, 7.26, 15.51], [0.0, 4.84, 16.12], [0.0, 7.26, 18.33], [2.42, 4.84, 18.33], [2.42, 7.26, 18.33], [0.0, 4.84, 20.55], [2.42, 7.26, 21.16], [0.0, 4.84, 23.66], [2.42, 7.26, 24.27], [2.42, 4.75, 26.47], [0.12, 7.22, 26.58], [9.67, 4.8, 26.49], [2.4, 7.18, 29.0], [4.7, 0.13, 28.96], [4.84, 0.01, 7.41], [7.25, 2.41, 7.94], [7.26, 9.68, 10.14], [4.84, 2.42, 10.14], [4.84, 9.68, 10.01], [7.26, 2.42, 12.4], [9.68, 4.84, 13.01], [7.26, 2.42, 15.51], [4.84, 0.0, 16.12], [4.84, 2.42, 18.33], [7.26, 0.0, 18.33], [7.26, 2.42, 18.33], [4.84, 0.0, 20.55], [7.26, 2.42, 21.16], [4.84, 0.0, 23.66], [7.26, 2.42, 24.27], [7.27, 9.56, 26.5], [4.95, 2.44, 26.42], [4.83, 0.01, 26.38], [7.28, 2.32, 28.84], [9.61, 4.38, 29.12], [4.84, 4.85, 7.41], [7.25, 7.25, 7.94], [7.26, 4.84, 10.14], [4.84, 7.26, 10.14], [4.84, 4.84, 10.01], [7.26, 7.26, 12.4], [9.68, 9.68, 13.01], [7.26, 7.26, 15.51], [4.84, 4.84, 16.12], [4.84, 7.26, 18.33], [7.26, 4.84, 18.33], [7.26, 7.26, 18.33], [4.84, 4.84, 20.55], [7.26, 7.26, 21.16], [4.84, 4.84, 23.66], [7.26, 7.26, 24.27], [7.27, 4.97, 26.42], [4.75, 7.28, 26.43], [4.86, 4.86, 26.47], [7.24, 7.36, 28.89], [0.11, 9.66, 29.12], [2.11, 6.42, 42.99], [5.01, 5.44, 42.73], [3.07, 4.48, 41.3], [4.04, 7.38, 41.29], [5.01, 5.44, 39.66], [2.1, 6.41, 39.64], [4.04, 7.38, 38.01], [3.07, 4.48, 38.01], [2.1, 6.41, 36.37], [5.03, 5.42, 36.37], [3.08, 4.47, 34.7], [4.07, 7.31, 34.78], [5.03, 5.35, 32.88], [2.16, 6.44, 33.15], [4.02, 7.43, 31.31], [2.9, 4.42, 31.62], [4.04, 2.55, 42.99], [6.95, 1.57, 42.73], [5.01, 0.61, 41.3], [5.98, 3.51, 41.29], [6.94, 1.57, 39.66], [4.04, 2.54, 39.64], [5.98, 3.51, 38.01], [5.01, 0.61, 38.01], [4.04, 2.55, 36.38], [6.95, 1.58, 36.37], [5.01, 0.6, 34.79], [5.99, 3.51, 34.7], [6.95, 1.5, 33.18], [4.0, 2.56, 33.14], [6.07, 2.9, 31.28], [4.76, 0.45, 31.81], [7.92, 4.48, 42.99], [1.14, 3.51, 42.73], [8.88, 2.54, 41.3], [0.17, 5.44, 41.29], [1.14, 3.51, 39.66], [7.91, 4.48, 39.64], [0.17, 5.45, 38.01], [8.88, 2.54, 38.01], [7.92, 4.48, 36.35], [1.12, 3.53, 36.36], [8.89, 2.57, 34.66], [0.16, 5.48, 34.68], [1.08, 3.55, 32.98], [7.93, 4.48, 32.92], [0.31, 5.94, 31.5], [8.7, 2.36, 31.54], [0.17, 0.61, 42.99], [3.08, 9.32, 42.73], [1.14, 8.35, 41.3], [2.11, 1.57, 41.29], [3.07, 9.32, 39.66], [0.17, 0.61, 39.64], [2.11, 1.58, 38.01], [1.14, 8.35, 38.01], [0.16, 0.63, 36.38], [3.07, 9.32, 36.4], [1.12, 8.39, 34.74], [2.07, 1.62, 34.76], [3.06, 9.32, 33.33], [0.18, 0.6, 33.02], [2.25, 1.65, 31.24], [1.58, 8.47, 31.59], [5.98, 8.35, 42.99], [8.88, 7.38, 42.73], [6.94, 6.41, 41.3], [7.91, 9.32, 41.29], [8.88, 7.38, 39.66], [5.98, 8.35, 39.64], [7.91, 9.32, 38.01], [6.94, 6.41, 38.01], [5.98, 8.32, 36.39], [8.88, 7.38, 36.36], [6.96, 6.35, 34.65], [7.91, 9.3, 34.75], [8.88, 7.53, 33.03], [5.96, 8.27, 33.16], [7.42, 9.38, 31.23], [7.04, 6.54, 31.5]], "relaxed_positions_A": [[0.0, 0.01, 7.41], [2.42, 2.41, 7.94], [2.42, 9.68, 10.14], [9.68, 2.42, 10.14], [9.68, 9.68, 10.01], [2.42, 2.42, 12.4], [4.84, 4.84, 13.01], [2.42, 2.42, 15.51], [0.0, 0.0, 16.12], [0.0, 2.42, 18.33], [2.42, 0.0, 18.33], [2.42, 2.42, 18.33], [0.0, 0.0, 20.55], [2.42, 2.42, 21.16], [0.0, 0.0, 23.66], [2.42, 2.42, 24.27], [2.41, 0.08, 26.35], [9.59, 2.4, 26.37], [0.01, 9.65, 26.36], [2.44, 2.43, 28.62], [4.9, 5.0, 29.15], [0.0, 4.85, 7.41], [2.42, 7.25, 7.94], [2.42, 4.84, 10.14], [9.68, 7.26, 10.14], [9.68, 4.84, 10.01], [2.42, 7.26, 12.4], [4.84, 9.68, 13.01], [2.42, 7.26, 15.51], [0.0, 4.84, 16.12], [0.0, 7.26, 18.33], [2.42, 4.84, 18.33], [2.42, 7.26, 18.33], [0.0, 4.84, 20.55], [2.42, 7.26, 21.16], [0.0, 4.84, 23.66], [2.42, 7.26, 24.27], [2.42, 4.77, 26.49], [0.11, 7.23, 26.58], [9.68, 4.82, 26.37], [2.46, 7.3, 28.86], [4.72, 0.12, 28.95], [4.84, 0.01, 7.41], [7.25, 2.41, 7.94], [7.26, 9.68, 10.14], [4.84, 2.42, 10.14], [4.84, 9.68, 10.01], [7.26, 2.42, 12.4], [9.68, 4.84, 13.01], [7.26, 2.42, 15.51], [4.84, 0.0, 16.12], [4.84, 2.42, 18.33], [7.26, 0.0, 18.33], [7.26, 2.42, 18.33], [4.84, 0.0, 20.55], [7.26, 2.42, 21.16], [4.84, 0.0, 23.66], [7.26, 2.42, 24.27], [7.27, 9.57, 26.49], [4.94, 2.45, 26.42], [4.84, 0.03, 26.3], [7.26, 2.35, 28.79], [9.65, 4.37, 29.23], [4.84, 4.85, 7.41], [7.25, 7.25, 7.94], [7.26, 4.84, 10.14], [4.84, 7.26, 10.14], [4.84, 4.84, 10.01], [7.26, 7.26, 12.4], [9.68, 9.68, 13.01], [7.26, 7.26, 15.51], [4.84, 4.84, 16.12], [4.84, 7.26, 18.33], [7.26, 4.84, 18.33], [7.26, 7.26, 18.33], [4.84, 4.84, 20.55], [7.26, 7.26, 21.16], [4.84, 4.84, 23.66], [7.26, 7.26, 24.27], [7.28, 4.96, 26.47], [4.75, 7.28, 26.43], [4.85, 4.87, 26.38], [7.22, 7.38, 28.84], [0.11, 9.68, 29.13], [2.1, 6.39, 43.05], [5.01, 5.42, 42.79], [3.07, 4.45, 41.36], [4.04, 7.36, 41.35], [5.0, 5.42, 39.73], [2.1, 6.39, 39.7], [4.04, 7.36, 38.07], [3.07, 4.45, 38.07], [2.1, 6.38, 36.42], [5.02, 5.4, 36.44], [3.1, 4.46, 34.73], [4.07, 7.31, 34.82], [5.05, 5.34, 32.85], [2.19, 6.41, 33.18], [3.99, 7.46, 31.31], [2.92, 4.37, 31.69], [4.04, 2.52, 43.05], [6.94, 1.55, 42.79], [5.0, 0.58, 41.36], [5.97, 3.48, 41.35], [6.94, 1.55, 39.73], [4.03, 2.52, 39.7], [5.97, 3.49, 38.07], [5.0, 0.58, 38.07], [4.04, 2.52, 36.43], [6.95, 1.56, 36.44], [5.02, 0.6, 34.84], [5.98, 3.49, 34.75], [6.97, 1.5, 33.22], [3.99, 2.56, 33.19], [6.04, 2.86, 31.24], [4.78, 0.48, 31.84], [7.91, 4.46, 43.05], [1.14, 3.48, 42.79], [8.87, 2.52, 41.36], [0.17, 5.42, 41.35], [1.13, 3.48, 39.73], [7.91, 4.45, 39.7], [0.16, 5.42, 38.07], [8.87, 2.52, 38.07], [7.92, 4.46, 36.4], [1.13, 3.5, 36.42], [8.89, 2.55, 34.71], [0.17, 5.43, 34.71], [1.05, 3.49, 33.01], [7.91, 4.47, 32.97], [0.27, 5.91, 31.63], [8.66, 2.33, 31.59], [0.17, 0.59, 43.05], [3.07, 9.29, 42.79], [1.13, 8.32, 41.36], [2.1, 1.55, 41.35], [3.07, 9.29, 39.73], [0.16, 0.58, 39.7], [2.1, 1.55, 38.07], [1.13, 8.32, 38.07], [0.16, 0.6, 36.43], [3.07, 9.3, 36.47], [1.11, 8.34, 34.81], [2.07, 1.59, 34.81], [3.04, 9.33, 33.34], [0.19, 0.58, 33.03], [2.24, 1.61, 31.22], [1.55, 8.45, 31.61], [5.97, 8.33, 43.05], [8.88, 7.35, 42.79], [6.94, 6.39, 41.36], [7.91, 9.29, 41.35], [8.87, 7.36, 39.73], [5.97, 8.32, 39.7], [7.91, 9.29, 38.07], [6.94, 6.39, 38.07], [5.98, 8.3, 36.43], [8.87, 7.35, 36.43], [6.95, 6.32, 34.68], [7.91, 9.28, 34.8], [8.87, 7.51, 33.08], [5.94, 8.24, 33.22], [7.43, 9.28, 31.26], [7.01, 6.53, 31.55]], "largest_force_eV_per_A": 0.063}, "notes_on_the_results": {"warnings": ["The Fermi level has reached r²SCAN's own conduction band, whose carriers hold it back, so the barriers are less sure. The edges are read just behind the relaxed atoms.", "A negative barrier's size isn't reliable, since the edges were corrected after the charge had settled, and the k-mesh misses the band's extremum. It means that there is little or no barrier, and that the other is about the gap."]}, "run_times": ["structure search with the learned potential PET-MAD and D3 (164 atoms): 252 s on 16 vCPUs (AMD EPYC).", "r²SCAN+rVV10 potentials and edges of a bulk crystal in our DFT code (7 atoms): 9 s on 16 vCPUs (Intel Xeon).", "HSE06 band edges of a bulk crystal in our DFT code (7 atoms): 8 s on 16 vCPUs (AMD EPYC).", "r²SCAN+rVV10 relaxation of a slab in our DFT code, 3 runs (80 to 164 atoms): 125 to 840 s each on 16 vCPUs (Intel Xeon).", "r²SCAN+rVV10 single point of a slab in our DFT code (164 atoms): 304 s on 60 vCPUs (Intel Xeon).", "r²SCAN+rVV10 single point of a slab in our DFT code, 2 runs (80 to 84 atoms): 179 to 226 s each on 16 vCPUs (Intel Xeon)."]}